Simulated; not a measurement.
{"formula": "LiRaPo2", "space_group": "P4/nmm", "property": "plasma frequency and Fermi velocity", "method": {"name": "r²SCAN+rVV10", "program": "The DFT code and BoltzTraP2 26.3.1", "known_error": "In our tests on 28 metals, its plasma frequencies missed the measured ones by 13% in the median and were mostly too high, most of all in the magnets Fe and FeSn, at 1.7 and 2.6 times the measured."}, "notes": ["BoltzTraP2 interpolated the bands from 8531 irreducible k-points. The sums over the Fermi surface are at 300 K, without spin–orbit coupling. The plasma frequency is Drude's, unscreened. All electrons are taken to have one mean free path λ, which isn't calculated. Correlations that make electrons heavier are left out.", "The remaining notes are on the crystal's structure and ground state.", "Nearly all the compounds of Po and Ra from which the hull is built are copies of like elements' compounds, so a missing competing phase is likelier than usual."], "caution": "Some of these results are doubtful; see the notes after them.", "values": {"plasma_frequency_eV": 4.17, "rms_fermi_velocity_1e5_m_per_s": 14.1, "resistivity_times_mean_free_path_1e-16_ohm_m2": 39.9, "lowest_plasma_frequency_eV": 0.08, "highest_plasma_frequency_eV": 5.11, "resistivity_times_mean_free_path_along_best_axis_1e-16_ohm_m2": 26.6, "resistivity_times_mean_free_path_along_worst_axis_1e-16_ohm_m2": null}, "structure": {"origin_choice": 2, "cell": {"a": 4.912, "c": 11.771}, "sites": [["Li", "2a", 0.75, 0.25, 0], ["Ra", "2c", 0.25, 0.25, 0.2706], ["Po", "2b", 0.75, 0.25, 0.5], ["Po", "2c", 0.25, 0.25, 0.865]], "relaxed_in": "r²SCAN+rVV10", "starting_structure": "a guess, made by putting other elements into another crystal's structure, with its cell estimated from like compounds, by learned potentials and a fit to DFT's volumes"}, "ground_state": {"method": "r²SCAN+rVV10", "program": "dft", "energy_above_hull_meV_per_atom": 23, "magnetic_order": "none"}, "notes_on_the_results": {"notes": ["The plasma frequency is 5.11 eV in the ab plane and 0.08 along c, with a root mean square of 4.17. On their own k-mesh, these sums have 0.12 states per eV and atom at the Fermi level.", "The resistivity times λ is 26.6 × 10⁻¹⁶ Ω m² in the ab plane and 94000 along c, with a harmonic mean of 39.9. A product of over 999 isn't given as a value, since it is only rough, and the k-mesh's noise can make it far too low.", "These figures aren't quite converged: between the two densest k-meshes that were used, the lowest, the middle and the highest plasma frequency differ by 0.06, 0.01 and 0.01 eV.", "A plasma frequency under 0.2 eV may be mostly the k-mesh's noise."]}, "run_times": {"this_property": ["r²SCAN+rVV10 single point with band energies (8 atoms, 192 k-points, bands at 40 k-points): 48 s on 4 vCPUs (Intel Xeon).", "r²SCAN+rVV10 single point with band energies, 16 runs (8 atoms, 192 k-points): from 16 s (bands at 320 k-points) to 4.3 min (bands at 2,133 k-points) on 16 vCPUs, summing to 28 min.", "BoltzTraP2, band interpolation and Boltzmann transport, 5 runs (8 atoms, 2 bands): from 4 s (40 irreducible k-points) to 10 s (1,176 irreducible k-points) on 4 vCPUs (Intel Xeon), summing to 27 s.", "BoltzTraP2, band interpolation and Boltzmann transport, 2 runs (8 atoms, 2 bands): 47 s (3,200 irreducible k-points) and 6.2 min (8,531 irreducible k-points) on 32 vCPUs.", "Together these used 11 vCPU-hours."]}}